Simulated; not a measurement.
{"formula": "Y2SeF4", "space_group": "R-3m", "property": "Bader charges", "method": {"name": "r²SCAN, with Bader's analysis of the density", "program": "our DFT code", "known_error": "In our tests on over 100 crystals, our DFT code's and VASP's mean charges of an element differed by 0.01 e in the median, and by about 0.3 e at most, in perchlorates, where our DFT code's match a calculation with all the electrons."}, "notes": ["A Bader charge is not an oxidation state: in a salt it's usually smaller, and in an alloy it also counts how the atoms share the space.", "Our own script averages the atoms' charges, and gives any maximum of the density on a bond between two like atoms of a non-metal or metalloid to those atoms.", "The remaining notes are on the crystal's structure and ground state.", "The gap of a halide in r²SCAN is typically 25 to 35% too narrow, by our tests."], "structure": {"cell": {"a": 3.949, "c": 22.262}, "sites": [["Y", "6c", 0, 0, 0.2418], ["Se", "3a", 0, 0, 0], ["F", "6c", 0, 0, 0.1401], ["F", "6c", 0, 0, 0.4315]], "relaxed_in": "r²SCAN", "starting_structure": "a guess, made by putting other elements into another crystal's structure, and relaxing or resizing it with learned potentials"}, "values": {"mean_charges_e": {"Y": 2.31, "Se": -1.32, "F": -0.82}, "mean_basin_volumes_Å3": {"Y": 12.5, "Se": 30.4, "F": 11.2}}, "ground_state": {"method": "r²SCAN", "program": "our DFT code", "energy_above_hull_meV_per_atom": 22, "magnetic_order": "none"}, "run_times": {"this_property": ["Our DFT code, r²SCAN single point with Bader charges (7 atoms, 400 k-points): 7 s on 4 vCPUs (AMD EPYC)."]}}